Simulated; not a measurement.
{"subject": "Diffusion of the Al interstitial along the coincidence interface of Al3Sc(111) with Si-terminated 3C-SiC(111)", "series": ["Interstitials diffusing along the coincidence interface of Al3Sc(111) with Si-terminated 3C-SiC(111), in which the moving element changes", "Diffusion of the Al interstitial along interfaces of Al3Sc (L12), in which the liner or cap changes"], "method": "Plane-wave PAW r²SCAN, at a cutoff of 390 eV, with no spin–orbit coupling, zero-point energy, tunnelling or entropy. The periodic cell has 200 sites and one defect, 11.6 Å from its images. Its size is fixed, as are the atoms at its second interface, 14.0 Å away through the Al3Sc and 10.4 Å on the other side. The perfect crystal's cell has 108 sites, and meshes that are about as dense. A learned potential proposed the defect's forms and the hops between them, some of several atoms at once, from 4.5 Å into the Al3Sc, where heights are negative, to 1.0 Å beyond the interface. An optimiser of ours then relaxed on r²SCAN's forces the forms that might be lowest, and the forms and saddles of the lowest routes, aiming at 0.03 eV/Å, on 4 k-points and with a Gaussian smearing of 0.25 eV. Those runs had no spin. Hops in which atoms pass from site to site in a ring round the cell, or that take an antisite about half its width from the rest of the defect, were left out. Each relaxed hop was traced from end to end, in steps that move no atom by more than about 1 Å, so a short one may have no points but its ends and its top. No frequencies were calculated. Each energy is a single point on 20 k-points, with a search for lower electronic states, extrapolated from a smearing of 0.15 eV. There the program solves a few k-points and interpolates to the rest, and the search's trials take a coarser mesh. The other methods are such single points on r²SCAN's deciding structures, on 20 k-points, scaled to their own volume of Al3Sc: PBEsol (390 eV, lengths × 0.9961) and RPBE (390 eV, lengths × 1.0128). Lengths, charges and moments are r²SCAN's. A route is a chain of hops that carries the defect on without end, at least partly along the named direction, and its migration barrier is its highest point over that defect's lowest form. Forms with Al on the other element's site, beside an extra atom of that, were sought too, and a barrier counts from one if it's lowest. Hops to them weren't sought systematically, though any that turned up count, and that atom wasn't followed away. The clean interface has the crystal's composition, and a strongly bound defect may mean that a real one doesn't. Each migration barrier counts from the lowest state in its own cell, so where the interface binds the mover it can have a higher one than the crystal and still carry more.", "known_errors": "In random cases without a gap, a second search, twice as hard and on another potential, changed the easiest direction's value by 0.03 eV on average (2% of the mean value), and by over 0.1 eV in 4 of 32, and the other direction's by 0.02 eV on average (1% of the mean value), and by over 0.1 eV in 3 of 32. In tests, mostly of metals' grain boundaries, a new search in a cell of about twice the area changed the easiest direction's value by 0.15 eV on average (8% of the mean value), and by over 0.1 eV in 7 of 12, and the other direction's by 0.13 eV on average (6% of the mean value), and by over 0.1 eV in 3 of 11. One ordered boundary or interface at 0 K isn't a real one, which is more disordered and has many routes.", "lab_check": "This sort missed its lab check, of activation energies along wires' interfaces. Differences between liners or caps were off by 0.39 eV, or 128% of their measured size. Real liners and caps are often amorphous, and ours are crystals.", "clean_interface": {"method": "r²SCAN", "surface_cells_of_wire_and_partner": [4, 13], "angle_between_their_shortest_lattice_vectors_deg": 13.9, "wire_strain_percent": 0, "partner_principal_strains_percent": [4.1, 4.1], "wire_thickness_A": 14.0, "partner_thickness_A": 10.4, "wire_atoms_in_a_full_layer": 16, "wire_atoms_added_at_the_interface": 0, "wires_outer_layers": [{"atoms": 16, "spacing_from_the_partners_first_layer_A": 2.46}], "pairs_across_the_interface": {"Al-C": {"shortest_A": 3.12}, "Al-Si": {"shortest_A": 2.53, "within_2.78_A": {"pairs_per_nm2": 7.8, "mean_A": 2.61}}, "Sc-C": {"shortest_A": 3.06}, "Sc-Si": {"shortest_A": 2.69, "within_3.37_A": {"pairs_per_nm2": 6.1, "mean_A": 2.88}}}, "work_of_separation_J_m2": 2.43, "work_of_parting_one_layer_within_the_wire_J_m2": 2.27, "found_by": "learned potentials' searches over translations and the number of the wire's formula units, with the lowest forms relaxed in r²SCAN. The orientation and termination were chosen, and the interface was kept sharp."}, "doubts": ["Some of these results are doubtful; see the notes after them."], "in_the_perfect_crystal": [{"defect": "the Al interstitial", "searched": {"PET-MAD": {"starts": 114, "forms": 3, "paths": 89}, "r²SCAN": {"forms": 3, "paths": 1, "further_tops_looked_at": 4}}, "forms": [{"form": "A", "atoms_between_sites": ["Al"], "Al_atom_farthest_off_a_site": {"neighbours_A": {"Al": [2.52, 2.53, 2.53, 2.53, 2.53, 2.53]}, "next_atom_beyond_those_A": 3.45, "Voronoi_volume_A3": 15.5, "from_the_nearest_Al_site_A": 2.01}, "host_atoms_well_off_their_sites": 1, "over_the_lowest_form_eV": {"r²SCAN": 0.0}}, {"form": "B", "atoms_between_sites": ["Al", "Al"], "Al_atom_farthest_off_a_site": {"neighbours_A": {"Al": [2.42, 2.52, 2.52, 2.52, 2.52, 2.87], "Sc": [3.02, 3.02, 3.02, 3.02]}, "next_atom_beyond_those_A": 4.1, "Voronoi_volume_A3": 14.9, "from_the_nearest_Al_site_A": 1.23}, "host_atoms_well_off_their_sites": 2, "over_the_lowest_form_eV": {"r²SCAN": 0.07}}, {"form": "C", "atoms_between_sites": ["Al", "Al"], "Al_atom_farthest_off_a_site": {"neighbours_A": {"Al": [2.18, 2.56, 2.56, 2.64, 2.65], "Sc": [2.35]}, "next_atom_beyond_those_A": 2.88, "Voronoi_volume_A3": 14.4, "from_the_nearest_Al_site_A": 1.09, "Bader_charge_e": -0.7}, "host_atoms_well_off_their_sites": 2, "over_the_lowest_form_eV": {"r²SCAN": 2.85}}], "main_hops": [{"hop": 1, "between_forms": ["B", "A"], "atoms_that_move_A": [["Al", 0.82]], "Al_at_the_top": {"neighbours_A": {"Al": [2.42, 2.52, 2.52, 2.52, 2.52, 2.87], "Sc": [3.02, 3.02, 3.02, 3.02]}, "next_atom_beyond_those_A": 4.1, "Voronoi_volume_A3": 14.9}, "top": "Its higher end, as no barrier was found between the two.", "top_over_its_two_ends_eV": {"r²SCAN": [0.0, 0.07]}, "top_over_the_lowest_form_eV": {"r²SCAN": 0.07}}], "lowest_route_in_any_direction": {"hops_in_a_repeat": 2, "repeat_A": 4.09, "highest_hop": 1, "migration_barrier_eV": {"r²SCAN": 0.07, "PBEsol": 0.04, "RPBE": 0.05}}}], "at_the_interface": [{"defect": "the Al interstitial", "searched": {"PET-MAD": {"starts": 287, "forms": 23, "paths": 124}, "r²SCAN": {"forms": 6, "paths": 3, "further_tops_looked_at": 14}}, "forms": [{"form": "A", "atoms_between_sites": ["Al", "Si"], "Al_atom_farthest_off_a_site": {"height_A": 0.32, "neighbours_A": {"C": [1.87], "Si": [2.33, 2.44, 2.49], "Sc": [2.48], "Al": [2.49, 2.58]}, "next_atom_beyond_those_A": 3.31, "Voronoi_volume_A3": 13.6, "from_the_nearest_Al_site_A": 2.28, "Bader_charge_e": 0.83}, "host_atoms_well_off_their_sites": 2, "over_the_lowest_form_eV": {"r²SCAN": 0.0}}, {"form": "B", "atoms_between_sites": ["Al"], "Al_atom_farthest_off_a_site": {"height_A": -2.38, "neighbours_A": {"Al": [2.54, 2.54, 2.54, 2.64, 2.64, 2.64]}, "next_atom_beyond_those_A": 3.41, "Voronoi_volume_A3": 16.5, "from_the_nearest_Al_site_A": 2.02}, "host_atoms_well_off_their_sites": 1, "over_the_lowest_form_eV": {"r²SCAN": 0.09}}, {"form": "C", "atoms_between_sites": ["Al"], "Al_atom_farthest_off_a_site": {"height_A": 0.03, "neighbours_A": {"C": [1.95], "Si": [2.34, 2.36, 2.43], "Al": [2.38, 2.47], "Sc": [2.51]}, "next_atom_beyond_those_A": 3.46, "Voronoi_volume_A3": 13.3, "from_the_nearest_Al_site_A": 1.85}, "host_atoms_well_off_their_sites": 1, "over_the_lowest_form_eV": {"r²SCAN": 0.23}}, {"form": "D", "atoms_between_sites": ["Al", "Al", "Al"], "Al_atom_farthest_off_a_site": {"height_A": -2.53, "neighbours_A": {"Al": [2.48, 2.51, 2.53, 2.57, 2.59, 2.62]}, "next_atom_beyond_those_A": 3.06, "Voronoi_volume_A3": 15.4, "from_the_nearest_Al_site_A": 1.74}, "host_atoms_well_off_their_sites": 1, "over_the_lowest_form_eV": {"r²SCAN": 0.3}}, {"form": "E", "atoms_between_sites": ["Al", "Al", "Al"], "Al_atom_farthest_off_a_site": {"height_A": -2.59, "neighbours_A": {"Al": [2.48, 2.52, 2.54, 2.56, 2.57, 2.63]}, "next_atom_beyond_those_A": 3.09, "Voronoi_volume_A3": 15.5, "from_the_nearest_Al_site_A": 1.75}, "host_atoms_well_off_their_sites": 1, "over_the_lowest_form_eV": {"r²SCAN": 0.3}}, {"form": "F", "atoms_between_sites": ["Al", "Al"], "Al_atom_farthest_off_a_site": {"height_A": -4.47, "neighbours_A": {"Al": [2.45, 2.51, 2.51, 2.53, 2.53, 2.73], "Sc": [2.86, 3.13, 3.13, 3.17]}, "next_atom_beyond_those_A": 3.82, "Voronoi_volume_A3": 14.9, "from_the_nearest_Al_site_A": 1.47}, "host_atoms_well_off_their_sites": 2, "over_the_lowest_form_eV": {"r²SCAN": 0.37}}], "main_hops": [{"hop": 1, "between_forms": ["D", "F"], "atoms_that_move_A": [["Al", 0.83]], "Al_at_the_top": {"height_A": -3.08, "neighbours_A": {"Al": [2.45, 2.53, 2.53, 2.54, 2.57, 3.08], "Sc": [2.78, 2.91, 2.93, 2.97]}, "next_atom_beyond_those_A": 3.9, "Voronoi_volume_A3": 14.8}, "top": "Its higher end, as no barrier was found between the two.", "top_over_its_two_ends_eV": {"r²SCAN": [0.08, 0.0]}, "top_over_the_lowest_form_eV": {"r²SCAN": 0.38}}, {"hop": 2, "between_forms": ["D", "F"], "atoms_that_move_A": [["Al", 1.43], ["Al", 1.35], ["Al", 0.92]], "Al_at_the_top": {"height_A": -4.47, "neighbours_A": {"Al": [2.45, 2.51, 2.51, 2.52, 2.53, 2.73], "Sc": [2.87, 3.12, 3.15, 3.17]}, "next_atom_beyond_those_A": 3.82, "Voronoi_volume_A3": 14.9}, "top_over_its_two_ends_eV": {"r²SCAN": [0.08, 0.0]}, "top_over_the_lowest_form_eV": {"r²SCAN": 0.38}}, {"hop": 3, "between_forms": ["B", "D"], "atoms_that_move_A": [["Al", 2.22], ["Al", 1.96], ["Al", 1.74]], "Al_at_the_top": {"height_A": -0.6, "neighbours_A": {"Si": [2.38], "Al": [2.42, 2.45, 2.46]}, "next_atom_beyond_those_A": 2.71, "Voronoi_volume_A3": 15.3}, "top_over_its_two_ends_eV": {"r²SCAN": [0.3, 0.08]}, "top_over_the_lowest_form_eV": {"r²SCAN": 0.38}}], "lowest_route_along_[10-1]": {"hops_in_a_repeat": 4, "repeat_A": {"[10-1]": 5.78, "[-12-1]": 10.01}, "highest_hop": 3, "migration_barrier_eV": {"r²SCAN": 0.38, "PBEsol": 0.54, "RPBE": 0.33}}, "lowest_route_along_[-12-1]": {"hops_in_a_repeat": 4, "repeat_A": {"[10-1]": 5.78, "[-12-1]": 10.01}, "highest_hop": 3, "migration_barrier_eV": {"r²SCAN": 0.38, "PBEsol": 0.54, "RPBE": 0.33}}}], "result": {"in the perfect crystal": {"migration_barrier_eV": {"r²SCAN": 0.07, "PBEsol": 0.04, "RPBE": 0.05}}, "along [10-1]": {"migration_barrier_eV": {"r²SCAN": 0.38, "PBEsol": 0.54, "RPBE": 0.33}}, "along [-12-1]": {"migration_barrier_eV": {"r²SCAN": 0.38, "PBEsol": 0.54, "RPBE": 0.33}}, "segregation_energy_eV_negative_if_bound": {"r²SCAN": -1.1, "PBEsol": -1.22, "RPBE": -1.01}, "easiest_top_over_the_lowest_state_in_the_perfect_crystal_eV": {"r²SCAN": -0.72, "PBEsol": -0.69, "RPBE": -0.68}, "easiest_direction_less_the_perfect_crystal_eV": {"r²SCAN": 0.31, "PBEsol": 0.5, "RPBE": 0.28}, "agreement": "The methods agree on the sign. In r²SCAN, PBEsol and RPBE the migration barrier is higher along the interface. They span 0.22 eV, or 44% of the largest.", "with_the_segregation_energy_counted": {"about": "That difference plus the segregation energy is the change in the activation energy of the flux that this defect carries, while it's dilute and in equilibrium with the perfect crystal. A strongly bound one soon fills its sites, and then gains less. Another defect may carry more.", "easiest_direction_less_the_perfect_crystal_eV": {"r²SCAN": -0.8, "PBEsol": -0.72, "RPBE": -0.73}, "agreement": "The methods agree on the sign. In r²SCAN, PBEsol and RPBE that flux has a lower activation energy along the interface. They span 0.08 eV, or 10% of the largest."}, "log10_rates": {"about": "The common logarithm of (kT/h) exp(−E/kT), per second, with that migration barrier as E. The prefactor is assumed, and entropies and correlation are left out, so it may be off by a few powers of ten. It's for a defect that is already there.", "at_100_C": {"easiest direction": {"r²SCAN": 7.8, "PBEsol": 5.6, "RPBE": 8.4, "spread": 2.8}, "perfect crystal": {"r²SCAN": 11.9, "PBEsol": 12.4, "RPBE": 12.2, "spread": 0.5}}, "at_400_C": {"easiest direction": {"r²SCAN": 10.3, "PBEsol": 9.1, "RPBE": 10.7, "spread": 1.6}, "perfect crystal": {"r²SCAN": 12.6, "PBEsol": 12.8, "RPBE": 12.8, "spread": 0.2}}}}, "structures": {"of": "the Al interstitial, at the interface, relaxed in r²SCAN", "cell_A": [[11.5584, 0.0, 0.0], [-5.7792, 10.0099, 0.0], [-5.7792, 3.3366, 24.418]], "interface_at_z_A": 12.21, "symbols": "Sc Sc Sc Sc Si Si Si Si Si Si Si Si Si Si Si Si Si C C C C C C C C C C C C C Al Al Al Al Al Al Al Al Al Al Al Al Sc Sc Sc Sc Sc Sc Sc Sc Sc Sc Sc Sc Sc Sc Sc Sc Sc Sc Sc Sc Si Si Si Si Si Si Si Si Si Si Si Si Si C C C C C C C C C C C C C Si Si Si Si Si Si Si Si Si Si Si Si Si C C C C C C C C C C C C C Si Si Si Si Si Si Si Si Si Si Si Si Si C C C C C C C C C C C C C Al Al Al Al Al Al Al Al Al Al Al Al Al Al Al Al Al Al Al Al Al Al Al Al Al Al Al Al Al Al Al Al Al Al Al Al Al Al Al Al Al Al Al Al Al Al Al Al Al Al Al Al Al Al Al Al Al Al Al Al Al", "lowest_form_A": [[-5.18, 3.93, 23.54], [-7.92, 8.92, 23.54], [0.69, 4.05, 23.54], [-2.21, 8.97, 23.66], [-7.99, 12.31, 20.99], [-5.74, 10.02, 20.95], [0.93, 3.04, 20.95], [-3.55, 7.73, 20.94], [-2.61, 10.75, 20.94], [4.05, 3.82, 20.98], [-1.35, 5.39, 20.95], [-0.47, 8.43, 20.94], [0.47, 11.5, 20.95], [-4.42, 4.65, 20.95], [1.76, 6.13, 20.98], [2.64, 9.21, 20.95], [-6.66, 6.95, 20.98], [-0.91, 3.6, 21.64], [-4.39, 11.3, 21.52], [2.26, 4.31, 21.63], [-2.21, 8.97, 21.46], [-1.26, 12.03, 21.52], [-6.19, 5.16, 21.63], [-0.03, 6.62, 21.52], [0.9, 9.69, 21.52], [-9.76, 12.78, 21.64], [-3.14, 5.92, 21.52], [3.08, 7.43, 21.63], [-7.51, 10.53, 21.64], [-5.33, 8.26, 21.52], [-3.39, 6.32, 23.55], [-2.06, 3.92, 23.54], [-6.55, 6.26, 23.64], [-6.66, 11.36, 23.54], [-5.06, 8.69, 23.52], [-9.47, 11.63, 23.54], [2.31, 6.57, 23.64], [3.39, 4.07, 23.64], [-0.54, 6.64, 23.52], [-1.02, 11.58, 23.52], [0.68, 9.27, 23.55], [-3.91, 11.32, 23.55], [-2.22, 8.96, 1.49], [0.72, 3.88, 1.46], [3.47, 8.97, 1.45], [6.5, 4.04, 1.46], [0.65, 7.29, 3.81], [3.56, 2.28, 3.81], [6.45, 7.31, 3.81], [9.34, 2.29, 3.79], [3.54, 5.62, 6.26], [0.64, 10.59, 6.2], [-2.25, 5.64, 6.21], [-5.09, 10.62, 6.2], [6.4, 3.9, 8.53], [3.59, 8.96, 8.54], [0.6, 3.97, 8.57], [-2.24, 8.95, 8.56], [-2.17, 2.25, 10.5], [-5.18, 7.38, 11.01], [3.62, 2.26, 11.01], [0.58, 7.19, 11.01], [-3.43, 7.62, 13.42], [-1.23, 5.33, 13.42], [-0.41, 8.54, 13.42], [1.06, 3.05, 13.47], [1.84, 6.16, 13.43], [2.68, 9.3, 13.43], [-2.71, 10.7, 13.43], [4.04, 3.89, 13.43], [4.86, 6.94, 13.43], [-5.68, 9.87, 13.45], [0.32, 11.59, 13.52], [-4.51, 4.74, 13.54], [-1.34, 2.06, 13.05], [-2.18, 8.96, 14.07], [0.05, 6.69, 14.0], [0.9, 9.82, 14.08], [2.31, 4.39, 14.08], [3.12, 7.48, 14.07], [-7.41, 10.44, 14.07], [4.35, 2.04, 14.03], [5.3, 5.2, 14.1], [-5.24, 8.11, 14.03], [-4.42, 11.22, 14.1], [7.25, 2.94, 14.21], [-3.02, 5.86, 14.09], [-0.69, 3.57, 14.08], [-3.06, 5.87, 15.97], [-0.84, 3.57, 15.95], [0.04, 6.68, 15.94], [-4.43, 11.26, 15.98], [2.25, 4.37, 15.98], [3.14, 7.45, 15.96], [-2.19, 8.97, 15.96], [-1.35, 12.06, 15.96], [5.33, 5.13, 15.99], [-5.29, 8.17, 15.95], [0.91, 9.77, 15.97], [-4.01, 2.82, 16.0], [-7.5, 10.52, 15.95], [-1.74, 7.18, 16.55], [0.47, 4.89, 16.56], [1.36, 7.96, 16.56], [2.67, 2.57, 16.57], [3.57, 5.65, 16.59], [-7.07, 8.71, 16.56], [-0.88, 10.27, 16.55], [5.76, 3.33, 16.6], [-4.86, 6.38, 16.57], [-3.98, 9.47, 16.56], [2.26, 11.03, 16.56], [-2.64, 4.08, 16.57], [-6.19, 11.8, 16.58], [-2.65, 4.08, 18.46], [-6.21, 11.8, 18.47], [0.45, 4.88, 18.46], [-3.98, 9.48, 18.45], [2.68, 2.56, 18.47], [3.57, 5.64, 18.48], [-1.76, 7.18, 18.45], [-0.87, 10.25, 18.45], [5.78, 3.31, 18.48], [-4.87, 6.4, 18.47], [1.35, 7.95, 18.46], [2.26, 11.03, 18.46], [-7.08, 8.72, 18.46], [-1.34, 5.37, 19.05], [0.89, 3.09, 19.07], [1.79, 6.15, 19.08], [-2.65, 10.78, 19.04], [4.01, 3.85, 19.09], [-6.65, 6.92, 19.08], [-0.42, 8.45, 19.04], [0.48, 11.52, 19.05], [-4.44, 4.59, 19.07], [-3.55, 7.69, 19.04], [2.71, 9.23, 19.06], [-7.98, 12.31, 19.09], [-5.76, 10.02, 19.05], [5.03, 1.48, 1.44], [0.62, 8.97, 1.45], [2.14, 1.41, 1.45], [2.09, 6.42, 1.51], [3.61, 3.96, 1.51], [-0.76, 6.43, 1.44], [-0.75, 1.41, 1.51], [-5.14, 8.97, 1.44], [7.85, 1.46, 1.51], [-3.63, 6.5, 1.45], [-2.19, 4.0, 1.51], [4.98, 6.51, 1.51], [2.09, 9.79, 3.82], [3.54, 7.29, 3.85], [-0.78, 9.8, 3.83], [5.0, 4.81, 3.85], [6.44, 2.3, 3.84], [2.12, 4.78, 3.85], [-3.67, 9.8, 3.83], [-2.22, 7.29, 3.84], [4.99, 9.79, 3.83], [-0.77, 4.78, 3.84], [0.67, 2.28, 3.83], [7.9, 4.81, 3.82], [5.0, 8.12, 6.2], [6.42, 5.62, 6.19], [2.11, 8.11, 6.2], [7.87, 3.12, 6.14], [3.56, 10.6, 6.14], [4.98, 3.11, 6.19], [-0.79, 8.11, 6.2], [0.65, 5.62, 6.21], [-3.68, 8.13, 6.2], [2.1, 3.12, 6.2], [-2.23, 10.62, 6.19], [-0.78, 3.13, 6.15], [-3.74, 6.47, 8.59], [-2.28, 3.99, 8.44], [4.99, 6.45, 8.61], [-0.73, 1.43, 8.42], [-5.11, 8.97, 8.59], [7.87, 1.4, 8.42], [2.08, 6.45, 8.61], [3.52, 3.94, 8.62], [-0.82, 6.46, 8.6], [4.95, 1.42, 8.54], [0.66, 8.91, 8.62], [2.12, 1.48, 8.6], [-0.98, 4.79, 10.92], [0.64, 2.41, 11.03], [-3.83, 4.76, 10.94], [-3.65, 9.9, 10.95], [-2.36, 7.26, 10.94], [-6.49, 9.9, 10.92], [4.93, 4.76, 10.95], [6.43, 2.01, 10.79], [2.09, 4.83, 10.95], [2.25, 9.72, 10.98], [3.56, 7.24, 10.95], [-0.74, 9.68, 10.95], [8.06, 2.76, 12.53]], "top_of_the_easiest_route_A": [[-5.18, 3.93, 23.54], [-7.92, 8.92, 23.54], [0.69, 4.05, 23.54], [-2.21, 8.97, 23.66], [-7.99, 12.31, 20.99], [-5.74, 10.02, 20.95], [0.93, 3.04, 20.95], [-3.55, 7.73, 20.94], [-2.61, 10.75, 20.94], [4.05, 3.82, 20.98], [-1.35, 5.39, 20.95], [-0.47, 8.43, 20.94], [0.47, 11.5, 20.95], [-4.42, 4.65, 20.95], [1.76, 6.13, 20.98], [2.64, 9.21, 20.95], [-6.66, 6.95, 20.98], [-0.91, 3.6, 21.64], [-4.39, 11.3, 21.52], [2.26, 4.31, 21.63], [-2.21, 8.97, 21.46], [-1.26, 12.03, 21.52], [-6.19, 5.16, 21.63], [-0.03, 6.62, 21.52], [0.9, 9.69, 21.52], [-9.76, 12.78, 21.64], [-3.14, 5.92, 21.52], [3.08, 7.43, 21.63], [-7.51, 10.53, 21.64], [-5.33, 8.26, 21.52], [-3.39, 6.32, 23.55], [-2.06, 3.92, 23.54], [-6.55, 6.26, 23.64], [-6.66, 11.36, 23.54], [-5.06, 8.69, 23.52], [-9.47, 11.63, 23.54], [2.31, 6.57, 23.64], [3.39, 4.07, 23.64], [-0.54, 6.64, 23.52], [-1.02, 11.58, 23.52], [0.68, 9.27, 23.55], [-3.91, 11.32, 23.55], [-2.21, 8.97, 1.48], [0.72, 3.88, 1.45], [3.47, 8.97, 1.45], [6.5, 4.04, 1.46], [0.66, 7.29, 3.8], [3.58, 2.28, 3.78], [6.46, 7.32, 3.78], [9.34, 2.3, 3.79], [3.55, 5.63, 6.2], [0.66, 10.6, 6.2], [-2.22, 5.64, 6.19], [-5.1, 10.64, 6.2], [6.39, 3.92, 8.66], [3.6, 8.98, 8.54], [0.62, 3.97, 8.53], [-2.23, 8.95, 8.52], [-2.26, 2.29, 10.7], [-5.21, 7.25, 10.9], [3.69, 2.38, 10.94], [0.58, 7.2, 11.02], [-3.49, 7.67, 13.41], [-1.26, 5.36, 13.44], [-0.43, 8.54, 13.43], [0.89, 3.05, 13.45], [1.82, 6.15, 13.44], [2.68, 9.26, 13.47], [-2.7, 10.74, 13.42], [4.01, 3.84, 13.46], [4.9, 6.92, 13.46], [-5.8, 9.98, 13.46], [0.48, 11.59, 13.46], [-4.38, 4.6, 13.59], [-2.2, 2.3, 13.41], [-2.21, 8.97, 14.06], [0.04, 6.7, 14.01], [0.9, 9.79, 14.08], [2.24, 4.35, 14.08], [3.13, 7.44, 14.09], [-7.54, 10.5, 14.12], [4.44, 2.03, 14.04], [5.34, 5.14, 14.12], [-5.3, 8.18, 14.04], [-4.45, 11.26, 14.07], [7.59, 2.81, 14.15], [-3.04, 5.89, 14.06], [-0.85, 3.58, 14.11], [-3.07, 5.88, 15.97], [-0.87, 3.59, 15.98], [0.03, 6.68, 15.94], [-4.44, 11.28, 15.96], [2.23, 4.36, 15.98], [3.14, 7.43, 15.98], [-2.21, 8.97, 15.95], [-1.33, 12.05, 15.96], [5.34, 5.12, 16.0], [-5.3, 8.19, 15.95], [0.91, 9.76, 15.97], [-3.98, 2.8, 16.0], [-7.54, 10.51, 15.98], [-1.75, 7.18, 16.55], [0.46, 4.89, 16.57], [1.36, 7.96, 16.56], [2.67, 2.56, 16.56], [3.57, 5.64, 16.59], [-7.08, 8.71, 16.57], [-0.88, 10.26, 16.56], [5.78, 3.32, 16.58], [-4.87, 6.39, 16.57], [-3.98, 9.48, 16.55], [2.25, 11.02, 16.6], [-2.65, 4.09, 16.59], [-6.21, 11.8, 16.58], [-2.65, 4.09, 18.47], [-6.21, 11.8, 18.47], [0.45, 4.88, 18.46], [-3.98, 9.49, 18.45], [2.68, 2.56, 18.46], [3.57, 5.64, 18.48], [-1.76, 7.18, 18.44], [-0.87, 10.25, 18.45], [5.79, 3.31, 18.47], [-4.87, 6.41, 18.46], [1.35, 7.94, 18.46], [2.25, 11.02, 18.47], [-7.08, 8.72, 18.47], [-1.34, 5.37, 19.06], [0.9, 3.09, 19.07], [1.79, 6.14, 19.09], [-2.65, 10.78, 19.04], [4.02, 3.84, 19.09], [-6.66, 6.92, 19.08], [-0.42, 8.45, 19.04], [0.48, 11.52, 19.06], [-4.44, 4.59, 19.07], [-3.55, 7.69, 19.04], [2.71, 9.22, 19.07], [-7.98, 12.31, 19.09], [-5.76, 10.02, 19.06], [5.04, 1.48, 1.44], [0.62, 8.98, 1.45], [2.14, 1.41, 1.44], [2.09, 6.42, 1.5], [3.62, 3.96, 1.5], [-0.76, 6.44, 1.44], [-0.75, 1.42, 1.5], [-5.13, 8.98, 1.43], [7.85, 1.46, 1.51], [-3.62, 6.51, 1.44], [-2.18, 4.0, 1.51], [4.99, 6.51, 1.5], [2.1, 9.8, 3.82], [3.54, 7.29, 3.83], [-0.77, 9.8, 3.83], [5.01, 4.81, 3.84], [6.46, 2.3, 3.83], [2.13, 4.78, 3.83], [-3.67, 9.8, 3.83], [-2.21, 7.29, 3.82], [5.0, 9.8, 3.82], [-0.76, 4.78, 3.83], [0.68, 2.27, 3.81], [7.91, 4.81, 3.82], [4.99, 8.16, 6.14], [6.45, 5.61, 6.16], [2.11, 8.12, 6.19], [7.87, 3.12, 6.17], [3.56, 10.63, 6.15], [5.02, 3.11, 6.18], [-0.78, 8.12, 6.18], [0.66, 5.64, 6.2], [-3.68, 8.13, 6.18], [2.09, 3.13, 6.13], [-2.22, 10.64, 6.18], [-0.78, 3.13, 6.15], [-3.68, 6.48, 8.53], [-2.25, 3.95, 8.46], [5.12, 6.59, 8.36], [-0.77, 1.47, 8.49], [-5.09, 8.99, 8.59], [7.91, 1.42, 8.45], [2.13, 6.44, 8.63], [3.49, 3.79, 8.38], [-0.8, 6.45, 8.59], [4.99, 1.39, 8.54], [0.68, 8.91, 8.61], [2.11, 1.46, 8.6], [-0.86, 4.77, 10.94], [0.63, 2.36, 10.98], [-3.42, 4.89, 10.79], [-3.64, 9.89, 10.94], [-2.34, 7.32, 10.92], [-6.46, 9.9, 10.95], [5.99, 4.02, 11.61], [6.51, 1.75, 10.82], [4.3, 5.2, 10.34], [2.25, 9.7, 11.0], [3.51, 7.47, 11.17], [-0.8, 9.64, 10.96], [1.91, 4.73, 11.1]]}, "notes_on_the_results": {"doubts": ["For the Al interstitial, at the interface: the host can rebuild around it into a structure that is 0.59 eV lower in r²SCAN, at the relaxations' settings. That was set aside, so its forms here are only metastable, and a route through rebuilt ones might have a lower top."]}, "run_times": ["search for forms and paths on the learned potential PET-MAD (201 atoms): 2,381 s on 16 vCPUs (AMD EPYC).", "r²SCAN relaxations of forms, paths and saddles in the DFT code, 18 runs (109 to 201 atoms): 49 to 1,515 s each on 8 vCPUs (AMD EPYC, AMD EPYC 9755, Intel Xeon).", "search for forms and paths on the learned potential PET-MAD, 9 runs (109 to 201 atoms): 2 to 801 s each on 8 vCPUs (AMD EPYC, Intel Xeon).", "r²SCAN single point, with a search for lower electronic states, in the DFT code, 9 runs (201 atoms): 371 to 511 s each on 16 vCPUs (AMD EPYC).", "PBEsol stresses of the perfect crystal, for its lattice, in the DFT code (4 atoms): 5 s on 16 vCPUs (AMD EPYC).", "PBEsol single point, with a search for lower electronic states, in the DFT code, 3 runs (201 atoms): 228 to 360 s each on 16 vCPUs (AMD EPYC, Intel Xeon).", "RPBE stresses of the perfect crystal, for its lattice, in the DFT code (4 atoms): 5 s on 16 vCPUs (AMD EPYC).", "RPBE single point, with a search for lower electronic states, in the DFT code, 3 runs (201 atoms): 239 to 500 s each on 16 vCPUs (AMD EPYC, Intel Xeon).", "r²SCAN single point, with a search for lower electronic states, in the DFT code (200 atoms): 32 s on one H200.", "PBEsol single point, with a search for lower electronic states, in the DFT code (200 atoms): 20 s on one H200.", "RPBE single point, with a search for lower electronic states, in the DFT code (200 atoms): 20 s on one H200.", "r²SCAN single point, with a search for lower electronic states, in the DFT code, 4 runs (108 to 109 atoms): 224 to 319 s each on 8 vCPUs (AMD EPYC).", "PBEsol single point, with a search for lower electronic states, in the DFT code, 3 runs (108 to 109 atoms): 83 to 153 s each on 8 vCPUs (AMD EPYC, Intel Xeon).", "RPBE single point, with a search for lower electronic states, in the DFT code, 3 runs (108 to 109 atoms): 111 to 118 s each on 8 vCPUs (AMD EPYC)."]}